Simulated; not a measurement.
{"formula": "Ni15GaSi4", "space_group": "P4/mmm", "property": "orbital make-up of the electronic states", "method": {"name": "r²SCAN, with Löwdin's projections of the states", "program": "our DFT code", "known_error": "In our tests on 61 crystals, our DFT code and VASP agreed within 0.05 eV on a centre and 1 point on a share nine times in ten, but another choice of orbitals often changes a share by 10 to 60% of itself, and typically moves a centre by 0.1 eV, or by 0.3 for an early metal's d and 0.7 for a metal's p."}, "notes": ["Our DFT code projects the states on free atoms' orbitals, made orthogonal by Löwdin's method, and our own script averages over energy, so counts and shares are approximate.", "A shell's centre is the mean energy of the middle 80% of its filled states, over all its element's atoms, and its marks are the means around their 10% and 90% points. Its count includes its share of the bonds, so a formally empty shell has one too.", "Energies are from the Fermi level, and states are counted down to −12 eV, or −17 for Ga 4s, Ga 4p and Si 3p. A shell may have gaps between its marks, so its centre is a mean and needn't be a level. Weight in a distant band can pull a mark far out, and the centre too.", "Densities of states are of both spins, and are converged to about 5%, except beside narrow peaks and in dips. Those at the Fermi level are averaged over about 0.1 eV, so beside a steep edge they take in its tail.", "The rest of the states lies in shells that aren't named, such as most elements' outer s, or in no orbital, as between the atoms. Most metals' empty p shells aren't projected on, so their neighbours' counts and shares take in part of that weight."], "caution": "The crystal's structure or ground state is in some doubt; see the notes after the results.", "structure": {"cell": {"a": 3.48, "c": 17.396}, "sites": [["Ni", "1a", 0, 0, 0], ["Ni", "2e", 0, 0.5, 0.5], ["Ni", "2g", 0, 0, 0.2032], ["Ni", "2g", 0, 0, 0.4009], ["Ni", "4i", 0, 0.5, 0.1044], ["Ni", "4i", 0, 0.5, 0.3017], ["Ga", "1c", 0.5, 0.5, 0], ["Si", "2h", 0.5, 0.5, 0.201], ["Si", "2h", 0.5, 0.5, 0.4006]], "relaxed_in": "r²SCAN", "starting_structure": "a guess, made by putting other elements into another crystal's structure, and relaxing or resizing it with learned potentials"}, "values": {"filled_shells": {"Ni 3d": {"electrons_per_atom": 8.9, "centre_eV": -2.15, "lower_mark_eV": -4.3, "upper_mark_eV": -0.7}, "Ga 4s": {"electrons_per_atom": 1.3, "centre_eV": -7.39, "lower_mark_eV": -9.9, "upper_mark_eV": -1.9}, "Ga 4p": {"electrons_per_atom": 2.5, "centre_eV": -4.41, "lower_mark_eV": -7.8, "upper_mark_eV": -1.9}, "Si 3p": {"electrons_per_atom": 3.0, "centre_eV": -5.12, "lower_mark_eV": -7.6, "upper_mark_eV": -2.3}}, "states_at_the_fermi_level_per_eV_per_atom": 0.53, "mean_states_per_eV_per_atom_in_ranges_from_the_fermi_level": {"−1.5 to 0 eV": 1.81, "−0.3 to 0 eV": 0.68, "0 to 0.3 eV": 0.39, "0 to 1.5 eV": 0.43}, "shares_at_the_fermi_level_percent": {"Ni 3d": 96, "Si 3p": 2, "the rest": 1}, "states_at_the_fermi_level_per_eV_per_atom_of_its_element": {"Ni 3d": 0.68, "Ga 4s": 0.013, "Ga 4p": 0.046, "Si 3p": 0.061}}, "ground_state": {"method": "r²SCAN", "program": "our DFT code", "energy_above_hull_meV_per_atom": 0, "magnetic_order": "ferromagnetic", "kind_of_order_is_decided_in_this_method": false}, "notes_on_the_results": {"notes": ["Within 1.5 eV of the Fermi level the density of states, per eV and atom and averaged over about 0.1 eV, is highest (2.98) at −1.25 eV. It stays above half of that from −1.73 to −0.68 eV, which reaches beyond those 1.5 eV. Within 1.5 eV of the Fermi level it is lowest (0.26) at +0.35 eV.", "The remaining notes are on the crystal's structure and ground state.", "The magnetic order is undecided, since the lowest states are too close to rank with confidence. DFT often gives a metal weak moments that the real one lacks, so this one's may not be real."]}, "run_times": {"this_property": ["Our DFT code, r²SCAN single point with density of states (20 atoms, 300 k-points, 1,444-point k-mesh for the density of states, spin-polarised): 95 s on 16 vCPUs (AMD EPYC)."]}}